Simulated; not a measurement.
{"capacitor": "A film of wurtzite Al₀.₆₇Sc₀.₃₃N (0001), 8 cation planes thick, at the polar bulk's lattice, between Mo(110) electrodes, polarised upwards, with one N vacancy in the layer of cation plane 6", "model": "It's a periodic stack at 0 K, which starts as one domain with abrupt, coherent interfaces, though the search may move their outermost anions. One slab of the electrode joins the film's top to the next image's bottom, which shorts the capacitor. The cell's area is 82.9 Å², each plane has 9 of the film's cations, and the electrodes are strained onto it. The alloy is one ordered arrangement, with the same composition in every layer, and its rarer cations in zigzag chains of neighbours across the film, so its gap can differ from a random alloy's. Unless a change is named, the film starts stoichiometric, in whole bilayers. Polarisation is counted from the flat, layered form's, so it points to the metal-polar face.", "method": "Plane-wave PAW DFT in VASP 6.6.1 at 520 eV, with 3 irreducible k-points, Gaussian smearing of 0.15 eV and no spin. For each face the learned potential PET-MAD proposed structures, from a basin-hopping search of the registry and the outermost atoms' places, at one orientation of the electrode. Where it found several low ones, they were ranked by three DFT steps each, in a film of 6 cation planes whose middle was held as in the bulk. The whole stack's atoms and its third cell vector were then relaxed in r²SCAN+rVV10, with PET-MAD proposing the steps. Every other method is a single point on that structure. In that relaxed stack PET-MAD tried 9 anions to take. After three DFT steps its best starts had 0.02 eV, 0.00 eV and 0.02 eV (from the unrelaxed site) over the one that was relaxed in r²SCAN+rVV10, as a neutral cell. The defect repeats every 83 Å² (1.2×10¹⁴ cm⁻²), with its nearest image 5.6 Å away. A defect can trade electrons with the electrodes, and a charged one is then a sheet of charge, which can cost more than a dilute one would. The N goes to N₂ at 0 K, with no zero-point energy or correction of the molecule's binding. Where atoms took each other's sites, the defect is given where it ended. The emptied site is carried with the cation planes beside it. The bands' shifts are those of the electrostatic potential at the cations. A barrier is the distance from the Fermi level to the film's band edge, extrapolated to its outermost cations along the straight line of the electrostatic potential at its middle's atoms, whose slope is the field. In a polar (001) fluorite that line is fitted with a tail from each face, which falls to 31% a plane, so its field is the one that the middle would have without the faces' distortions. r²SCAN+rVV10's edges are those of a crystal that repeats the film's middle, on a Γ-centred mesh and without spin–orbit coupling. A layer's offset is null where it lacks a fifth or more of the bulk's anions.", "known_errors": "These energies have no measured values to be checked against. Faces of nearly the same energy can have very different barriers, and the search can miss a lower one. Between HfO₂, Hf₀.₅Zr₀.₅O₂ and ZrO₂ on one electrode, beyond the usual shift between those films, 30% of the barriers differed by over 0.25 eV (14% of their mean), and the worst by 2.5 eV, which can reverse the change on switching. So such a difference may come from the face that was found, and not from the film or electrode.", "numerical_checks": "The relaxation took 5 DFT points, and left a largest force of 0.024 eV/Å. A single point with spin ended with no moment over 0.05 µB.", "the_film's_bulk": {"lattice": "stress-free", "atoms_in_its_cell": 12, "that_cell's_r²SCAN+rVV10_edges_A": [5.636, 5.657, 4.96], "angles_deg": [90.0, 90.0, 119.9], "gaps_eV": {"r²SCAN+rVV10": 3.28, "PBEsol": 2.8, "LDA": 2.75, "RPBE": 2.94, "TASK": 3.93, "HSE06": 4.2}, "the_polar_phase's_r²SCAN+rVV10_polarisation_across_the_film_uC_per_cm2": 106.3, "its_PBEsol_optical_permittivity": 5.7}, "the_electrodes": {"crystal": "bcc Mo", "face": "Mo(110)", "r²SCAN+rVV10_bulk_a_b_c_A": [3.14, 3.14, 3.14], "principal_strains_to_fit_the_film_percent": [3.6, -4.3], "atomic_planes": 5, "atoms_in_its_first_plane": {"Mo": 12}}, "energy_to_make_it_eV": {"r²SCAN+rVV10": 4.67, "PBEsol": 4.17, "LDA": 4.62, "RPBE": 3.62, "the_methods_agree_in_sign": "yes", "PBEsol_on_a_finer_k-mesh": 4.17}, "without_the_defect": {"outcome": "It stays polar, with 103% of the bulk's polarisation across its middle.", "r²SCAN+rVV10_barriers_at_the_bottom_and_top_eV": {"for_electrons": [1.06, 1.43], "for_holes": [2.29, 1.92]}, "r²SCAN+rVV10_upward_field_MV_per_cm": 2.1}, "r²SCAN+rVV10_surroundings": {"the_emptied_site": {"height_above_the_bottom_cation_plane_A": 11.82, "its_nearest_atoms_before_A": "Al 1.88; Al 1.88; Al 1.88; Sc 2.09", "and_after_A": "Al 1.90; Al 1.92; Al 1.93; Sc 2.09; N 2.94; N 2.97; N 2.97; N 2.99"}, "electrons_that_the_electrode's_own_atoms_gain_at_the_bottom_and_top_by_Bader": [0.16, 0.08], "cation_planes_from_the_bottom": {"height_A": [0.0, 2.46, 4.94, 7.42, 9.9, 12.39, 14.89, 17.43], "cations'_offset_above_their_layer's_anions_A": [0.52, 0.48, 0.49, 0.49, 0.49, 0.53, 0.56, 0.59], "that_offset_in_the_bulk_A": [0.5, 0.5, 0.5, 0.5, 0.5, 0.5, 0.5, 0.5], "states_at_the_Fermi_level_per_eV_and_cation": [0.043, 0.0053, 0.00074, 0.00015, 0.00029, 0.0016, 0.013, 0.06], "cations'_mean_Bader_charge_e": [2.18, 2.23, 2.23, 2.23, 2.15, 2.12, 2.22, 2.01], "that_offset_without_the_defect_A": [0.54, 0.51, 0.52, 0.52, 0.52, 0.52, 0.52, 0.55], "the_defect's_shift_of_the_bands_against_the_Fermi_level_eV": [-0.03, -0.11, -0.21, -0.34, -0.44, -0.55, -0.23, -0.08]}}, "r²SCAN+rVV10_structure": {"formula": "Sc24N71Al48Mo60", "cell_A": [[5.636, 0.0, 0.0], [-2.818, 14.715, 0.0], [-2.108, -0.394, 31.419]], "only_these_atoms_are_printed": "those within 4.5 Å of the defect", "the_emptied_site_x_y_z_A": [2.84, 1.72, 11.82], "atoms_x_y_z_A": "N 1.72 3.09 9.35; N 4.53 1.75 9.35; N -0.86 4.88 9.52; N -0.85 14.70 9.61; Sc 2.68 4.90 9.82; Sc 2.67 14.67 9.83; Al -0.06 3.20 9.91; Al 2.76 1.66 9.92; Al -0.05 12.99 9.95; N 0.02 3.06 11.78; N 0.01 12.90 11.83; N 2.59 14.66 11.97; N 2.59 4.85 11.98; Sc 4.69 4.88 12.31; Sc -0.95 14.65 12.32; Al 1.78 3.21 12.40; Al 4.67 1.62 12.43; Al 1.80 12.98 12.44; N 1.72 3.01 14.24; N 4.51 1.72 14.27; N -0.85 14.66 14.42; Sc 2.68 4.84 14.78; Sc 2.70 14.66 14.89; Al -0.07 3.17 14.90; Al 2.76 1.61 14.94"}, "run_times": ["r²SCAN+rVV10 relaxation of the film's bulk crystal in VASP (12 atoms): 1,844 s on 32 vCPUs (AMD EPYC).", "r²SCAN+rVV10, PBEsol, LDA, RPBE, TASK band edges of the film's bulk crystal in VASP (12 atoms): 82 s on 32 vCPUs (Intel Xeon).", "HSE06 band edges of the film's bulk crystal in VASP (12 atoms): 927 s on 32 vCPUs (AMD EPYC).", "r²SCAN+rVV10 Berry phases and PBEsol optical permittivity of the film's bulk crystal in VASP (12 atoms): 672 s on 32 vCPUs (AMD EPYC).", "r²SCAN+rVV10 relaxation of an electrode's bulk crystal in VASP (2 atoms): 164 s on 16 vCPUs (AMD EPYC).", "r²SCAN+rVV10 relaxation and single points of a molecule in VASP (2 atoms): 178 s on 16 vCPUs (AMD EPYC).", "search for an interface's structure with the learned potential PET-MAD, 2 runs (132 atoms): 606 to 781 s each on 32 vCPUs (AMD EPYC).", "first relaxation of a capacitor with the learned potential PET-MAD, 8 runs (168 to 204 atoms): 15 to 27 s each on 8 vCPUs (AMD EPYC).", "r²SCAN+rVV10 relaxation of a capacitor in VASP, with steps from PET-MAD, 13 runs (168 to 204 atoms): 2,495 to 6,017 s each on 32 vCPUs (AMD EPYC, Intel Xeon).", "search for a defect's site with the learned potential PET-MAD (204 atoms): 99 s on 32 vCPUs (Intel Xeon).", "r²SCAN+rVV10 single point of a capacitor in VASP, with Bader charges by critic2, 2 runs (203 to 204 atoms): 1,691 to 1,944 s each on 32 vCPUs (AMD EPYC).", "PBEsol, LDA, RPBE single points of a capacitor in VASP, 2 runs (203 to 204 atoms): 1,505 to 2,003 s each on 32 vCPUs (Intel Xeon).", "PBEsol single point of a capacitor in VASP, 2 runs (203 to 204 atoms): 1,101 to 1,252 s each on 32 vCPUs (Intel Xeon).", "r²SCAN+rVV10 single point of a capacitor with spin in VASP, 2 runs (203 to 204 atoms): 2,960 to 4,079 s each on 32 vCPUs (Intel Xeon).", "TASK single point of a capacitor in VASP (204 atoms): 3,376 s on 32 vCPUs (AMD EPYC).", "r²SCAN+rVV10 band edges and Berry phase of a crystal that repeats the film's middle in VASP (12 atoms): 150 s on 32 vCPUs (AMD EPYC)."]}